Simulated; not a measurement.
{"property": "nucleation of a metal on a surface: a small cluster, flat against heaped", "metal": "Ti", "atoms": 5, "substrate": "Mo(110)", "series": ["Ti clusters on Mo(110), by the number of atoms", "Clusters of 5 atoms on Mo(110), by the metal", "Clusters of 5 Ti atoms, by the substrate"], "slab": "The slab was cut from the bulk crystal, and its lowest 48 atoms are held. Its cell has 96 atoms.", "method": "Plane-wave PAW DFT, with a dipole correction, a 3×3 k-mesh and 0.15 eV of Gaussian smearing, from which the energies are extrapolated to none. r²SCAN+rVV10 (cutoff 450 eV) chose the structures. RPBE (420 eV) and PBEsol (420 eV) relaxed those again wherever they give a value, with no wider search. Each of these has its own lattice constant. In the DFT code each final energy had a search for lower electronic states with collinear spins, which doesn't try every magnetic order. There is no spin–orbit, zero-point or thermal term, and no vibrations were calculated. The free atom is in each method's lowest state, which needn't be the real atom's.", "search": "The learned potentials PET-MAD-S v1.6.0 and PET-OMat-S v1.0.0 (with D3) relaxed 200 random, grown and altered starts, and any that split or came within 4.3 Å of its periodic image was dropped. r²SCAN+rVV10 at 450 eV on a 2×2 k-mesh shifted off Γ began to relax 12 of their low structures, and went on with 4, of which 2 had the full settings. A potential also chose some of the relaxations' steps, but every structure here ends on DFT's own forces (at most 0.06 eV/Å, or 0.08 in the other relaxed methods).", "definitions": "A cluster is heaped if an atom sits on top of others, or stands over 1.2 Å above one and clearly further from the slab, so an upright one counts. Any other is called flat, and can be tilted, puckered or even three-dimensional. Either may be a saddle. One under which a bond of the slab has parted counts apart, as reacted. Reactions, alloying and defects weren't searched for. But for their difference, the energies are of the lower of flat and heaped, and a positive binding is a gain.", "known_errors": "This method missed our own marks against measurements. In r²SCAN+rVV10, dimers' binding on metals had a median error of 47% (0.09 eV; always guessing the measured median gives 34%), too strong in 6 of 14, with the right sign in 10 of 11 changes over 0.1 eV. Lone atoms' binding, nearly all on metals, had a median error of 26% (0.53 eV; always guessing the measured median gives 15%), too strong in 21 of 26, with the right sign in 48 of 62 changes over 0.1 eV. Whether the flat cluster of six is the lower gave the observed wetting in 50 of 59 pairs, and wrongly said 'wets' in 9 and 'does not wet' in 0, while guessing that metals alone are wetted gets 50. No nitride, silica or passivated face was among these. A search of twice the effort from another seed, on 25 random pairs of this sort, ended over 0.1 eV lower for 8 of 129 structures and as much higher for 1 (by at most 1.2 eV, or 11% of that one's binding against free atoms). It found 6 forms that the first hadn't, and missed 3. With a denser mesh (and a metal one layer thicker) or a wider sheet, the binding per atom of 12 clusters of four against free atoms moved by at most 0.09 eV (2%). Heaped less flat moved by at most 0.11 eV (10% of its mean size), but for one case whose new search missed the lowest heap, by 2.0 eV.", "energies_eV": {"heaped less flat, for the whole cluster (positive if flat is lower)": {"r²SCAN+rVV10": 1.76, "RPBE": 1.65, "PBEsol": 1.72}, "binding per atom, against lone adatoms": {"r²SCAN+rVV10": 0.27, "RPBE": 0.34, "PBEsol": 0.42}, "binding of the last atom, against a lone adatom": {"r²SCAN+rVV10": 0.29, "RPBE": 0.32, "PBEsol": 0.4}, "energy per atom over the bulk metal": {"r²SCAN+rVV10": -0.24, "RPBE": -0.2, "PBEsol": -0.24}, "binding per atom, against free atoms": {"r²SCAN+rVV10": 5.12, "RPBE": 5.01, "PBEsol": 6.07}, "binding against two clusters, of 3 and 2 atoms": {"r²SCAN+rVV10": 0.68, "RPBE": 0.66, "PBEsol": 0.75}}, "agreement_on_the_sign": {"heaped less flat, for the whole cluster (positive if flat is lower)": "all 3 methods agree", "binding per atom, against lone adatoms": "all 3 methods agree"}, "structures_in_r²SCAN+rVV10": {"surface_cell_ang": [[10.89, -7.7], [7.26, 10.27]], "flat": {"shape": "planar", "raised_atoms": 0, "distances_between_neighbours_ang": [2.78, 2.83, 2.84, 2.86, 2.9, 3.03, 3.13], "each_atom's_nearest_in_the_slab_ang": ["Mo 2.54, Mo 2.62", "Mo 2.55, Mo 2.67", "Mo 2.53, Mo 2.57, Mo 2.86", "Mo 2.56, Mo 2.59", "Mo 2.55, Mo 2.56, Mo 2.91"], "heights_over_the_clean_slab's_highest_atom_but_H_ang": [2.07, 2.13, 2.04, 2.07, 2.02], "largest_move_of_a_slab_atom_but_H_ang": 0.08, "bader_charge_e": 3.04, "atoms'_Hirshfeld_moments_muB": [0.0, 0.3, 0.9, -0.8, 1.0], "moment_of_the_cell_muB": 1.5, "work_function_eV": 3.71, "binding_within_the_cluster_lifted_off_and_frozen_eV": 7.17, "binding_of_that_frozen_cluster_to_the_slab_eV": 18.41, "distance_to_its_periodic_image_ang": 8.2, "atoms_from_its_middle_ang": ["Ti -0.88 -2.04 0.00", "Ti 0.87 0.43 0.06", "Ti 1.96 -2.19 -0.03", "Ti -1.89 0.63 0.00", "Ti -0.06 3.17 -0.04"], "nearest_slab_atoms_ang": ["Mo 0.90 -3.35 -2.01", "Mo 0.01 -0.77 -2.01", "Mo -0.91 1.81 -2.04", "Mo 0.92 4.39 -2.07", "Mo 2.75 -0.74 -2.00", "Mo -2.73 -0.78 -2.00", "Mo -1.82 -3.35 -2.06", "Mo 1.83 1.84 -2.00", "Mo 3.65 -3.33 -2.03", "Mo -1.83 4.38 -2.01", "Mo -3.66 1.82 -2.03"]}, "heaped": {"shape": "three-dimensional", "raised_atoms": 1, "distances_between_neighbours_ang": [2.45, 2.46, 2.63, 2.63, 3.12, 3.12, 3.12, 3.12], "each_atom's_nearest_in_the_slab_ang": ["Mo 2.36", "Mo 2.36", "Mo 2.56, Mo 2.56", "Mo 2.56, Mo 2.56", "Mo 3.15"], "heights_over_the_clean_slab's_highest_atom_but_H_ang": [2.05, 2.05, 2.07, 2.07, 3.32], "largest_move_of_a_slab_atom_but_H_ang": 0.18, "bader_charge_e": 2.46, "atoms'_Hirshfeld_moments_muB": [0.2, 0.2, 0.6, 0.6, 1.4], "moment_of_the_cell_muB": 2.8, "work_function_eV": 3.81, "binding_within_the_cluster_lifted_off_and_frozen_eV": 8.58, "binding_of_that_frozen_cluster_to_the_slab_eV": 15.23, "distance_to_its_periodic_image_ang": 8.4, "atoms_from_its_middle_ang": ["Ti 1.21 1.71 -0.26", "Ti -1.21 -1.71 -0.26", "Ti -1.88 1.33 -0.24", "Ti 1.88 -1.33 -0.24", "Ti 0.00 0.00 1.01"], "nearest_slab_atoms_ang": ["Mo 1.84 2.60 -2.35", "Mo -1.84 -2.60 -2.35", "Mo 2.72 0.01 -2.25", "Mo -0.90 2.57 -2.25", "Mo 0.90 -2.57 -2.25", "Mo -2.72 -0.01 -2.25", "Mo 0.00 0.00 -2.14", "Mo -3.64 2.57 -2.27", "Mo 3.64 -2.57 -2.27"]}}, "lone_adatom": {"binding_against_the_free_atom_eV": {"r²SCAN+rVV10": 4.84, "RPBE": 4.67, "PBEsol": 5.64}, "in_r²SCAN+rVV10": {"each_atom's_nearest_in_the_slab_ang": ["Mo 2.53, Mo 2.53, Mo 2.90, Mo 2.90"], "heights_over_the_clean_slab's_highest_atom_but_H_ang": [1.97], "largest_move_of_a_slab_atom_but_H_ang": 0.08, "bader_charge_e": 0.76, "atoms'_Hirshfeld_moments_muB": [1.2], "moment_of_the_cell_muB": 1.3, "work_function_eV": 4.29}}, "free_atom's_unpaired_electrons": {"r²SCAN+rVV10": 4.0, "RPBE": 3.7, "PBEsol": 4.0}, "bulk_metal_cohesive_energy_eV": {"r²SCAN+rVV10": 4.87, "RPBE": 4.81, "PBEsol": 5.82}, "clean_slab_in_r²SCAN+rVV10": {"work_function_eV": 4.75}, "other_runs": "Those of the lone adatom, the clean slab and the other references are in this pair's record of two atoms, and each smaller cluster's in its own.", "run_times": ["search for a cluster's structures on the learned potential PET-MAD-S v1.6.0 (101 atoms): 419 s on 8 vCPUs (Intel Xeon).", "search for a cluster's structures on the learned potential PET-OMat-S v1.0.0 (101 atoms): 286 s on 8 vCPUs (Intel Xeon).", "r²SCAN+rVV10 points of a first look at a cluster (first steps chosen on PET-MAD-S v1.6.0, corrected to them), in the DFT code, 6 runs (101 atoms): 360 to 3,132 s each on 16 vCPUs (AMD EPYC, AMD EPYC 9755, Intel Xeon).", "r²SCAN+rVV10 points of a first look at a cluster (first steps chosen on PET-OMat-S v1.0.0, corrected to them), in the DFT code, 6 runs (101 atoms): 639 to 2,821 s each on 16 vCPUs (AMD EPYC 9755, Intel Xeon, Intel Xeon 6975P-C).", "r²SCAN+rVV10 points that relax a cluster (first steps chosen on PET-MAD-S v1.6.0, corrected to them), in the DFT code, 3 runs (101 atoms): 254 to 620 s each on 16 vCPUs (AMD EPYC, Intel Xeon).", "r²SCAN+rVV10 points that relax a cluster, with the search for lower states (first steps chosen on PET-MAD-S v1.6.0, corrected to them), in the DFT code (101 atoms): 2,763 s on 32 vCPUs (Intel Xeon).", "r²SCAN+rVV10 points that relax a cluster, with the search for lower states (first steps chosen on PET-OMat-S v1.0.0, corrected to them), in the DFT code (101 atoms): 1,149 s on 32 vCPUs (Intel Xeon).", "RPBE points that relax a cluster, with the search for lower states (first steps chosen on PET-MAD-S v1.6.0, corrected to them), in the DFT code (101 atoms): 551 s on 32 vCPUs (AMD EPYC).", "PBEsol points that relax a cluster, with the search for lower states (first steps chosen on PET-MAD-S v1.6.0, corrected to them), in the DFT code (101 atoms): 862 s on 32 vCPUs (AMD EPYC 9755).", "r²SCAN+rVV10 single points of a cluster lifted off its slab, with the search for lower states, in the DFT code, 2 runs (5 atoms): 1,372 to 2,314 s each on 8 vCPUs (AMD EPYC 9755).", "RPBE points that relax a cluster, with the search for lower states (first steps chosen on PET-OMat-S v1.0.0, corrected to them), in the DFT code (101 atoms): 516 s on 32 vCPUs (AMD EPYC 9755).", "PBEsol points that relax a cluster, with the search for lower states (first steps chosen on PET-OMat-S v1.0.0, corrected to them), in the DFT code (101 atoms): 681 s on 32 vCPUs (Intel Xeon)."]}